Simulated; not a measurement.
{"formula": "Ta3W2Mo3", "space_group": "Immm", "property": "plasma frequency and Fermi velocity", "method": {"name": "r²SCAN", "program": "The DFT code and BoltzTraP2 26.3.1", "known_error": "In our tests on 28 metals, its plasma frequencies missed the measured ones by 13% in the median and were mostly too high, most of all in the magnets Fe and FeSn, at 1.7 and 2.6 times the measured."}, "notes": ["BoltzTraP2 interpolated the bands from 1728 irreducible k-points. The sums over the Fermi surface are at 300 K, without spin–orbit coupling. The plasma frequency is Drude's, unscreened. All electrons are taken to have one mean free path λ, which isn't calculated. Correlations that make electrons heavier are left out."], "caution": "The crystal's structure or ground state is in some doubt; see the notes after the results.", "structure": {"cell": {"a": 3.2, "b": 4.523, "c": 18.177}, "sites": [["Ta", "2a", 0, 0, 0], ["Ta", "4j", 0.5, 0, 0.3756], ["W", "4i", 0, 0, 0.2473], ["Mo", "2c", 0.5, 0.5, 0], ["Mo", "4j", 0.5, 0, 0.1281]], "relaxed_in": "r²SCAN", "starting_structure": "a guess, made by putting other elements into another crystal's structure, and relaxing or resizing it with learned potentials"}, "values": {"plasma_frequency_eV": 6.57, "rms_fermi_velocity_1e5_m_per_s": 7.87, "resistivity_times_mean_free_path_1e-16_ohm_m2": 9.48, "lowest_plasma_frequency_eV": 5.28, "highest_plasma_frequency_eV": 7.14, "resistivity_times_mean_free_path_along_best_axis_1e-16_ohm_m2": 8.15, "resistivity_times_mean_free_path_along_worst_axis_1e-16_ohm_m2": 14.1}, "ground_state": {"method": "r²SCAN", "program": "dft", "energy_above_hull_meV_per_atom": 0, "magnetic_order": "none"}, "notes_on_the_results": {"notes": ["The plasma frequency is 7.14 eV along b, 7.11 along a and 5.28 along c, with a root mean square of 6.57. On their own k-mesh, these sums have 0.44 states per eV and atom at the Fermi level.", "The resistivity times λ is 8.15 × 10⁻¹⁶ Ω m² along b, 8.16 along a and 14.1 along c, with a harmonic mean of 9.48.", "The remaining notes are on the crystal's structure and ground state.", "Learned potentials relaxed some other structures of this formula and put them higher, and DFT didn't calculate them, so one may still be lower."]}, "run_times": {"this_property": ["r²SCAN single point with band energies (8 atoms, 400 k-points, bands at 103 k-points): 19 s on 4 vCPUs (AMD EPYC).", "r²SCAN single point with band energies, 7 runs (8 atoms, 400 k-points): from 12 s (bands at 320 k-points) to 31 s (bands at 864 k-points) on 16 vCPUs (AMD EPYC), summing to 1.9 min.", "BoltzTraP2, band interpolation and Boltzmann transport, 4 runs (8 atoms, 8 bands): from 13 s (103 irreducible k-points) to 23 s (1,728 irreducible k-points) on 4 vCPUs (AMD EPYC), summing to 65 s.", "Together these used 37 vCPU-minutes."]}}